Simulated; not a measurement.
{"series": "The 180° wall on (21-30), an IDB* with a kink every 2½ cells, whose step moves those kinks, in AlN with about 21% of its Al replaced, in arrangement 2", "what_changes": "the guests", "about": "These values are gathered from the members' own records, and the series may have further members that aren't given here. A pair of members is compared in the methods that have both. The methods disagree on it if two put it in opposite orders, each by more than any stated margin, and it's otherwise too close to tell if one is within that margin. Signs are counted likewise. A percentage is null where the mean size is within the margin. Agreement between methods doesn't show that they're right.", "quantities": [{"quantity": "the wall's energy, in mJ/m²", "methods_and_checks": ["Plane-wave PAW DFT at 0 K in the DFT code. The structures are r²SCAN+rVV10's, and the other methods are single points on those, scaled to their own lattices. No directly measured wall energy was found to check these against."], "members": [{"member": "B", "r²SCAN+rVV10": 280.0, "r²SCAN": 265.0, "PBEsol": 276.0, "LDA": 295.0, "HSE06": 268.0}, {"member": "Sc", "r²SCAN+rVV10": 221.0, "r²SCAN": 209.0, "PBEsol": 210.0, "LDA": 222.0, "HSE06": 208.0}], "agreement": {"margin": 10.0, "all methods": {"on_each_member's_sign": {"agree": 2, "disagree": 0}, "on_each_pair's_order": {"agree": 1, "disagree": 0}}, "r²SCAN against r²SCAN+rVV10": {"on_each_member's_sign": {"agree": 2, "disagree": 0}, "on_each_pair's_order": {"agree": 1, "disagree": 0}, "mean_difference": -13.5, "mean_absolute_difference_as_percent_of_the_mean_size": 5.4, "mean_absolute_difference_in_changes_between_members_as_percent_of_their_mean_size": 5.1}, "PBEsol against r²SCAN+rVV10": {"on_each_member's_sign": {"agree": 2, "disagree": 0}, "on_each_pair's_order": {"agree": 1, "disagree": 0}, "mean_difference": -7.5, "mean_absolute_difference_as_percent_of_the_mean_size": 3.0, "mean_absolute_difference_in_changes_between_members_as_percent_of_their_mean_size": 11.9}, "LDA against r²SCAN+rVV10": {"on_each_member's_sign": {"agree": 2, "disagree": 0}, "on_each_pair's_order": {"agree": 1, "disagree": 0}, "mean_difference": 8.0, "mean_absolute_difference_as_percent_of_the_mean_size": 3.2, "mean_absolute_difference_in_changes_between_members_as_percent_of_their_mean_size": 23.7}, "HSE06 against r²SCAN+rVV10": {"on_each_member's_sign": {"agree": 2, "disagree": 0}, "on_each_pair's_order": {"agree": 1, "disagree": 0}, "mean_difference": -12.5, "mean_absolute_difference_as_percent_of_the_mean_size": 5.0, "mean_absolute_difference_in_changes_between_members_as_percent_of_their_mean_size": 1.7}}}]}